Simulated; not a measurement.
{"formula": "Cs2Ac2Ti3O10", "space_group": "I4/mmm", "property": "effective masses", "method": {"name": "r²SCAN without spin–orbit coupling or phonons, as the bare bands' conductivity masses, averaged over each edge's carriers at 300 K", "program": "The DFT code and BoltzTraP2 26.3.1"}, "notes": ["A carrier's mass is the harmonic mean over directions.", "The distance to the next band is the least at one k-point, among the states within 0.1 eV of the edge.", "Spin–orbit coupling on its heavy atoms can change the masses markedly.", "Values are capped at 50 mₑ. A heavier mass is only rough, and the interpolation's noise can make it far too light.", "Coordinates of k are in the reciprocal axes of the conventional cell.", "The remaining notes are on the crystal's structure and ground state.", "The gap in r²SCAN is typically 20 to 30% too narrow, by our tests."], "caution": "Some of these results are doubtful; see the notes after them.", "structure": {"cell": {"a": 3.961, "c": 32.375}, "sites": [["Cs", "4e", 0, 0, 0.295], ["Ac", "4e", 0, 0, 0.4337], ["Ti", "2a", 0, 0, 0], ["Ti", "4e", 0, 0, 0.1304], ["O", "4c", 0, 0.5, 0], ["O", "4e", 0, 0, 0.0592], ["O", "4e", 0, 0, 0.184], ["O", "8g", 0, 0.5, 0.1192]], "relaxed_in": "r²SCAN", "starting_structure": "a guess, made by putting other elements into another crystal's structure, and relaxing or resizing it with learned potentials"}, "values": {"electron_mass_mₑ": 0.72, "electron_masses_by_direction_mₑ": {"in the ab plane": 0.48, "along c": "over 50"}, "electron_density_of_states_mass_mₑ": 1.2, "effective_density_of_conduction_states_at_300_K_per_cm3": 3.1e+19, "conduction_bottom_at": "Γ", "distance_to_the_next_conduction_band_eV": 0.56, "hole_mass_mₑ": 3.2, "hole_masses_by_direction_mₑ": {"in the ab plane": 2.2, "along c": "over 50"}, "hole_density_of_states_mass_mₑ": 7.0, "effective_density_of_valence_states_at_300_K_per_cm3": 4.6e+20, "valence_top_at": "zone-boundary point k = (0.5, 0.5, 0)", "distance_to_the_next_valence_band_eV": 0.0}, "ground_state": {"method": "r²SCAN", "program": "dft", "energy_above_hull_meV_per_atom": 0, "magnetic_order": "none"}, "notes_on_the_results": {"notes": ["Electrons, whose edge lies at Γ: 0.48 mₑ in the ab plane and over 100000 along c, with a harmonic mean of 0.72. Their density-of-states mass, with all bands and valleys, is 1.16 mₑ. At the edge's own wavevector, the next band lies 0.58 eV higher. Among the states within 0.1 eV of the edge, that vertical distance falls to about 0.56 eV.", "Holes, whose edge lies at the zone-boundary point k = (0.5, 0.5, 0): 2.16 mₑ in the ab plane and 330 along c, with a harmonic mean of 3.24. Their density-of-states mass, with all bands and valleys, is 6.98 mₑ. At the edge's own wavevector, the next band lies 0.01 eV lower. Among the states within 0.1 eV of the edge, that vertical distance falls to zero.", "With spin–orbit coupling the conduction bottom is at a point near k = (0, 0, 0.29), so the electrons' masses may differ from these."], "on_the_method": {"known_error": "We have no test on bands as narrow as its holes', whose masses depend strongly on the functional, and whose real carriers often hop as small polarons, while in our tests the electrons' masses of 12 semiconductors were 8% off HSE06's."}}, "run_times": {"this_property": ["r²SCAN single point with band energies (17 atoms, 49 k-points, bands at 35 k-points): 31 s on 4 vCPUs (Intel Xeon).", "r²SCAN single point with band energies, 5 runs (17 atoms, 49 k-points): from 11 s (bands at 76 k-points) to 33 s (bands at 198 k-points) on 16 vCPUs (AMD EPYC), summing to 2.0 min.", "BoltzTraP2, band interpolation and Boltzmann transport (17 atoms, 9 bands, 529 irreducible k-points): 16 s on 4 vCPUs (AMD EPYC).", "Together these used 36 vCPU-minutes."]}}